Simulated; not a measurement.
{"formula": "Y3ZrSb5", "space_group": "P6_3/mcm", "property": "Bader charges", "method": {"name": "r²SCAN+rVV10, with Bader's analysis of the density", "program": "our DFT code", "known_error": "In our tests on over 100 crystals, our DFT code's and VASP's mean charges of an element differed by 0.01 e in the median, and by about 0.3 e at most, in perchlorates, where our DFT code's match a calculation with all the electrons."}, "notes": ["Sites are numbered by element in the order of the structure's list, and are given only where an element's atoms differ by 0.05 e or more.", "A Bader charge is not an oxidation state: in a salt it's usually smaller, and in an alloy it also counts how the atoms share the space.", "Our own script averages the atoms' charges, and gives any maximum of the density on a bond between two like atoms of a non-metal or metalloid to those atoms.", "Electrons between the atoms, as in an electride, count as an atom's unless the density has a maximum there.", "The values leave out spin–orbit coupling."], "values": {"mean_charges_e": {"Y": 1.67, "Zr": 1.29, "Sb": -1.26}, "charges_of_unlike_sites_e": {"Sb1": -1.03, "Sb2": -1.41}, "mean_basin_volumes_Å3": {"Y": 16.6, "Zr": 15.8, "Sb": 33.4}}, "structure": {"cell": {"a": 9.306, "c": 6.202}, "sites": [["Y", "6g", 0.3821, 0, 0.25], ["Zr", "2b", 0, 0, 0], ["Sb", "4d", "1/3", "2/3", 0], ["Sb", "6g", 0.7313, 0, 0.25]], "relaxed_in": "r²SCAN+rVV10", "starting_structure": "a guess, made by putting other elements into another crystal's structure, and relaxing or resizing it with learned potentials"}, "ground_state": {"method": "r²SCAN+rVV10", "program": "our DFT code", "energy_above_hull_meV_per_atom": 105, "magnetic_order": "none"}, "run_times": {"this_property": ["Our DFT code, r²SCAN+rVV10 single point with Bader charges (18 atoms, 216 k-points): 31 s on 16 vCPUs (Intel Xeon)."]}}